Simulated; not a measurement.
{"series": "Paramagnetic pairs with Al on a site of Ga in wurtzite GaN, at the charge -1", "what_changes": "its partner (a small v is a vacancy)", "about": "These values are gathered from the members' own records, and the series may have further members that aren't given here. A pair of members is compared in the methods that have both. The methods disagree on it if two put it in opposite orders, each by more than any stated margin, and it's otherwise too close to tell if one is within that margin. Signs are counted likewise. A percentage is null where the mean size is within the margin. Agreement between methods doesn't show that they're right.", "quantities": [{"quantity": "the principal hyperfine coupling of ⁶⁹Ga, for the shell and along the axis where it's largest in HSE06, in MHz", "methods_and_checks": ["These are calculated by DFT in VASP, in HSE06, a dielectric-dependent PBE0, r²SCAN and PBEsol, all at HSE06's static structure, with no spin–orbit coupling. Even in the hybrids, a small isotropic part can be off by tens of per cent or more for that reason, as each record's tests on radicals show. Each cell has one k-point. For the same spin density a coupling goes as 1/S. Against measured couplings, HSE06's median error in size was 7% for nuclei other than transition-metal guests' own, which passed our check, and 39% for those, which missed it: d³ and d⁵ ions were too small, and the d⁷ and d⁸ ions of Co, Ni and Cu too large."], "members": [{"member": "Li_Ga, S = 1/2", "HSE06": -94.5, "DD-PBE0": -90.0, "r²SCAN": -92.7, "PBEsol": -70.2}, {"member": "Mn_Ga, S = 5/2", "HSE06": 9.84, "DD-PBE0": 10.5, "r²SCAN": 11.8, "PBEsol": 13.2}, {"member": "v_Ga, S = 1", "HSE06": -52.3, "DD-PBE0": -49.8, "r²SCAN": -52.2, "PBEsol": -42.2}], "agreement": {"margin": 1.0, "all methods": {"on_each_member's_sign": {"agree": 3, "disagree": 0}, "on_each_pair's_order": {"agree": 3, "disagree": 0}}, "DD-PBE0 against HSE06": {"on_each_member's_sign": {"agree": 3, "disagree": 0}, "on_each_pair's_order": {"agree": 3, "disagree": 0}, "mean_difference": 2.55, "mean_absolute_difference_as_percent_of_the_mean_size": 4.9, "mean_absolute_difference_in_changes_between_members_as_percent_of_their_mean_size": 3.7}, "r²SCAN against HSE06": {"on_each_member's_sign": {"agree": 3, "disagree": 0}, "on_each_pair's_order": {"agree": 3, "disagree": 0}, "mean_difference": 1.29, "mean_absolute_difference_as_percent_of_the_mean_size": 2.5, "mean_absolute_difference_in_changes_between_members_as_percent_of_their_mean_size": 1.8}, "PBEsol against HSE06": {"on_each_member's_sign": {"agree": 3, "disagree": 0}, "on_each_pair's_order": {"agree": 3, "disagree": 0}, "mean_difference": 12.6, "mean_absolute_difference_as_percent_of_the_mean_size": 24.1, "mean_absolute_difference_in_changes_between_members_as_percent_of_their_mean_size": 20.1}}}, {"quantity": "the principal hyperfine coupling of ¹⁴N, for the shell and along the axis where it's largest in HSE06, in MHz", "methods_and_checks": ["These are calculated by DFT in VASP, in HSE06, a dielectric-dependent PBE0, r²SCAN and PBEsol, all at HSE06's static structure, with no spin–orbit coupling. Even in the hybrids, a small isotropic part can be off by tens of per cent or more for that reason, as each record's tests on radicals show. Each cell has one k-point. For the same spin density a coupling goes as 1/S. Against measured couplings, HSE06's median error in size was 7% for nuclei other than transition-metal guests' own, which passed our check, and 39% for those, which missed it: d³ and d⁵ ions were too small, and the d⁷ and d⁸ ions of Co, Ni and Cu too large."], "members": [{"member": "Li_Ga, S = 1/2", "HSE06": 103.0, "DD-PBE0": 97.5, "r²SCAN": 118.0, "PBEsol": 67.2}, {"member": "Mn_Ga, S = 5/2", "HSE06": 1.89, "DD-PBE0": 1.98, "r²SCAN": 3.01, "PBEsol": 2.06}, {"member": "v_Ga, S = 1", "HSE06": 56.8, "DD-PBE0": 54.0, "r²SCAN": 65.9, "PBEsol": 41.4}], "agreement": {"margin": 1.0, "all methods": {"on_each_member's_sign": {"agree": 3, "disagree": 0}, "on_each_pair's_order": {"agree": 3, "disagree": 0}}, "DD-PBE0 against HSE06": {"on_each_member's_sign": {"agree": 3, "disagree": 0}, "on_each_pair's_order": {"agree": 3, "disagree": 0}, "mean_difference": -2.74, "mean_absolute_difference_as_percent_of_the_mean_size": 5.2, "mean_absolute_difference_in_changes_between_members_as_percent_of_their_mean_size": 5.5}, "r²SCAN against HSE06": {"on_each_member's_sign": {"agree": 3, "disagree": 0}, "on_each_pair's_order": {"agree": 3, "disagree": 0}, "mean_difference": 8.41, "mean_absolute_difference_as_percent_of_the_mean_size": 15.6, "mean_absolute_difference_in_changes_between_members_as_percent_of_their_mean_size": 13.7}, "PBEsol against HSE06": {"on_each_member's_sign": {"agree": 3, "disagree": 0}, "on_each_pair's_order": {"agree": 3, "disagree": 0}, "mean_difference": -17.0, "mean_absolute_difference_as_percent_of_the_mean_size": 31.8, "mean_absolute_difference_in_changes_between_members_as_percent_of_their_mean_size": 35.6}}}]}